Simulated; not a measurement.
{"material": "P-4m2 InGaP₂(112) [zincblende (110)] on R-3m RbLaSe₂(10-14)", "family": "junctions of semiconductors and insulators", "design": {"substrate": "RbLaSe2", "film": "InGaP2", "fit": 1}, "method": "One abrupt interface between two stoichiometric slabs in vacuum, at 0 K, with the film strained to the substrate. Indices are on the axes of each space group's standard setting. Each crystal was relaxed beforehand in r²SCAN+rVV10 in VASP. The learned potential PET-MAD ranked its faces and endings, and with D3 chose the arrangement, and but for magnetic metals and some other magnets set the film's thinning and inner displacements and each slab's far face, which DFT holds as they are. r²SCAN+rVV10 in our DFT code (PAW, 480 eV, dipole correction) relaxed up to 6 Å on each side of the interface, and the same atoms of each slab alone, for up to three pairs of endings. The values are those of the pair with the highest work of separation less the cost of its two cuts, which is the potential's less what the bare slabs gain in DFT. Band edges are those of the unstrained bulk crystals in HSE06, plus any spin–orbit shift from r²SCAN in VASP, lined up by the atoms' potentials in each slab's middle, and followed to the interface along any field there.", "check_against_measurements": {"summary": "The valence offsets were compared with published measurements on 103 pairs, whatever face was measured, and the conduction offsets on 40, many of them derived from measured gaps. They were 0.91 and 0.93 eV off (root mean square). Half of the valence offsets were within 0.38 eV, but 19 missed by over 1 eV, and the worst by 3.9 eV. Sorted afterwards, those with a face that is said to be made neutral by a partly filled plane, or with a warning of a field, did no better than predicting no change, and those with a gap of over 6 eV were about 1.2 eV off. The work and the dipole are unchecked. About a fifth of the library was added after this comparison: most of its magnets, ordered alloys and semimetals, every crystal of over 24 atoms, and those with Pr, Nd or a noble gas.", "properties": {"valence offset": {"bar": "missed, with a mean error in a change of 0.92 eV, against a bar of 0.35 and 1.76 for predicting no change", "least_change_taken_as_resolved": "0.95 eV"}, "conduction offset": {"bar": "missed, with a mean error in a change of 0.70 eV, against a bar of 0.35 and 1.42 for predicting no change", "least_change_taken_as_resolved": "0.95 eV"}}}, "known_limit": "Our DFT code often warns that a k-mesh, which is shifted off Γ, lacks the crystal's symmetry. For 107 bulk crystals with that warning, the HSE06 gaps were within 0.1 eV of VASP's. Its effect on the slabs is untested.", "warnings": ["InGaP₂ is a small ordered cell, which stands for a crystal whose mixed atoms are usually disordered. Its gap and band edges may differ from a random one's by a few tenths of an eV.", "Nothing tests how far the two crystals would react in time, or whether this interface could be grown. Other faces, endings or oxygen contents can give very different values."], "substrate": {"formula": "RbLaSe2", "space_group": "R-3m", "lattice_lengths_A": [4.443, 4.443, 23.658], "face": "(10-14)", "cells_in_the_ending": 1, "outer_planes_before_relaxing": "RbLaSe, Se at 0.4 Å", "on_the_relaxed_bare_face": "each element's outermost atom lies at a depth of 0.0 Å for Se, 0.0 Å for Rb and 0.3 Å for La", "hse06_gap_eV": 2.87, "r2scan_rvv10_gap_without_spin_orbit_coupling_eV": 2.58, "spin_orbit_coupling_included": true, "bare_ionisation_energy_eV": 5.04, "bare_electron_affinity_eV": 2.17}, "film": {"formula": "InGaP2", "space_group": "P-4m2", "lattice_lengths_A": [3.985, 3.985, 5.709], "face": "(112)", "cells_in_the_ending": 1, "outer_planes_before_relaxing": "InGaP₂, InGaP₂ at 2.1 Å", "on_the_relaxed_bare_face": "each element's outermost atom lies at a depth of 0.0 Å for P, 0.7 Å for In and 0.8 Å for Ga", "note": "The lattice lengths are the unstrained crystal's, and the bare levels the strained film's.", "hse06_gap_eV": 1.78, "r2scan_rvv10_gap_without_spin_orbit_coupling_eV": 1.39, "spin_orbit_coupling_included": true, "bare_ionisation_energy_eV": 5.45, "bare_electron_affinity_eV": 3.67}, "fit": "3 cells of InGaP₂(112) on 3 of RbLaSe₂(10-14), with [20-1] along [20-2-1], in 125.4 Å² and 204 atoms; the film is strained by −3.5% and −4.2% in the plane and +2.8% along its normal", "values": {"valence_offset_eV": 0.68, "conduction_offset_eV": -0.41, "work_of_separation_J_per_m2": 0.41, "shortest_distance_across_A": 2.71, "interface_dipole_eV": 1.08, "alignment": "straddling (type I), with the lower conduction edge in InGaP₂ and the higher valence edge in InGaP₂"}, "standard_errors": {}, "definitions": {"valence_offset_eV": "The film's valence edge less the substrate's.", "conduction_offset_eV": "The film's conduction edge less the substrate's.", "work_of_separation_J_per_m2": "The energy to part the interface into two relaxed slabs, with the film still strained.", "shortest_distance_across_A": "The shortest distance between an atom of the substrate and one of the film.", "interface_dipole_eV": "How far joining raises the film's levels against the substrate's, from where a common vacuum level puts them."}, "search": ["the learned potential PET-MAD, with D3's dispersion, relaxed 32 placings, and has a work of separation of 0.42 J/m² for this one", "RbLaSe₂ ends, before relaxing and in one cell of its face, in RbLaSe, Se at 0.4 Å", "InGaP₂ ends, before relaxing and in one cell of its face, in InGaP₂, InGaP₂ at 2.1 Å", "InGaP₂'s indices are on its ordered cell's axes, and its (112) is the (110) face of its parent zincblende"], "other_endings": [], "bonding": "shortest distance across 2.71 Å (In–Se, the film's atom first); contacts within 1.17 times their covalent radii and 0.7 Å of both atoms' shortest: In–Se 1.6 per nm² at 2.71–2.82 Å, P–La 3.2 per nm² at 3.19–3.65 Å, P–Rb 1.6 per nm² at 3.27–3.33 Å, Ga–Rb 0.8 per nm² at 3.62 Å, In–Rb 0.8 per nm² at 3.88 Å", "structure": {"cell_A": [[0.0, 9.408, 0.0], [-13.328, 0.0, 0.0], [0.0, 0.0, 53.76]], "symbols": "Se Rb La Se Se Rb La Se Se Rb La Se Se Rb La Se Se Rb La Se Se Rb La Se Se Rb La Se Se Rb La Se Se Rb La Se Se Rb La Se Se Rb La Se Se Rb La Se Se Rb La Se Se Rb La Se Se Rb La Se Se Rb La Se Se Rb La Se Se Rb La Se P In Ga P P In Ga P P In Ga P P In Ga P P In Ga P P In Ga P P In Ga P P In Ga P P In Ga P P In Ga P P In Ga P P In Ga P P In Ga P P In Ga P P In Ga P P In Ga P P In Ga P P In Ga P P In Ga P P In Ga P P In Ga P P In Ga P P In Ga P P In Ga P P In Ga P P In Ga P P In Ga P P In Ga P P In Ga P P In Ga P P In Ga P P In Ga P P In Ga P", "substrate_atoms": 72, "positions_from_the_learned_potential_A": [[-4.44, 1.65, 6.71], [-6.66, 8.34, 6.79], [-6.67, 3.54, 7.09], [-4.45, 5.63, 7.09], [-6.67, 3.69, 9.99], [-4.44, 1.02, 10.09], [-4.45, 5.77, 10.08], [-6.67, 7.8, 10.28], [-4.44, 5.76, 13.12], [-6.66, 3.11, 13.32], [-6.66, 7.82, 13.32], [-4.44, 0.46, 13.51], [-6.66, 7.86, 16.35], [-4.44, 5.21, 16.54], [-4.44, 0.51, 16.54], [-6.66, 2.56, 16.74], [-4.47, 0.53, 19.54], [-6.67, 7.25, 19.65], [-6.68, 2.55, 19.77], [-4.47, 4.53, 19.88], [-6.65, 2.66, 23.26], [-9.05, 0.07, 23.35], [-8.81, 4.76, 23.15], [-6.58, 6.64, 22.79], [-13.33, 1.65, 6.71], [-2.22, 8.34, 6.79], [-2.22, 3.54, 7.09], [-0.0, 5.63, 7.09], [-2.22, 3.69, 9.99], [-0.0, 1.02, 10.09], [-0.0, 5.77, 10.08], [-2.23, 7.8, 10.28], [-0.0, 5.76, 13.12], [-2.22, 3.11, 13.32], [-2.22, 7.82, 13.32], [-0.0, 0.46, 13.51], [-2.22, 7.86, 16.35], [-0.0, 5.21, 16.54], [-0.0, 0.51, 16.54], [-2.22, 2.56, 16.74], [-13.3, 0.51, 19.52], [-2.27, 7.26, 19.65], [-2.2, 2.57, 19.74], [-13.32, 4.67, 19.97], [-2.16, 2.56, 22.65], [-4.44, 9.3, 22.94], [-4.39, 4.74, 22.87], [-2.27, 6.71, 22.86], [-8.89, 1.65, 6.71], [-11.1, 8.34, 6.79], [-11.11, 3.54, 7.09], [-8.89, 5.63, 7.09], [-11.11, 3.69, 9.99], [-8.89, 1.02, 10.09], [-8.89, 5.77, 10.08], [-11.11, 7.8, 10.28], [-8.89, 5.76, 13.12], [-11.11, 3.11, 13.32], [-11.11, 7.82, 13.32], [-8.89, 0.46, 13.51], [-11.11, 7.86, 16.35], [-8.89, 5.21, 16.54], [-8.89, 0.51, 16.54], [-11.11, 2.56, 16.74], [-8.88, 0.53, 19.61], [-11.05, 7.28, 19.87], [-11.1, 2.61, 19.81], [-8.86, 4.59, 20.06], [-11.19, 2.73, 22.71], [-0.02, 9.33, 22.81], [-0.14, 4.7, 22.96], [-11.18, 6.63, 23.66], [-3.66, 3.28, 47.05], [-12.29, 2.49, 46.33], [-10.05, 5.51, 46.28], [-1.14, 6.43, 46.85], [-11.47, 6.47, 44.72], [-2.63, 2.68, 44.77], [-0.36, 5.78, 44.69], [-0.29, 3.47, 44.49], [-1.46, 6.5, 42.7], [-10.37, 5.84, 42.56], [-12.55, 2.64, 42.55], [-3.57, 3.45, 42.52], [-0.35, 3.39, 40.62], [-0.39, 5.85, 40.53], [-2.56, 2.68, 40.52], [-11.37, 6.63, 40.43], [-3.67, 3.41, 38.56], [-12.59, 2.74, 38.47], [-10.33, 5.84, 38.46], [-1.36, 6.65, 38.36], [-11.43, 6.56, 36.5], [-2.58, 2.76, 36.41], [-0.31, 5.86, 36.4], [-0.24, 3.54, 36.3], [-1.42, 6.58, 34.44], [-10.34, 5.92, 34.34], [-12.52, 2.74, 34.34], [-3.55, 3.56, 34.24], [-0.3, 3.47, 32.38], [-0.33, 5.94, 32.28], [-2.51, 2.76, 32.28], [-2.43, 0.44, 32.18], [-3.57, 3.45, 30.26], [-12.54, 2.81, 30.24], [-10.23, 5.9, 30.24], [-1.33, 6.74, 30.14], [-11.41, 6.62, 28.32], [-2.57, 2.84, 27.98], [-0.27, 5.93, 28.2], [-0.19, 3.6, 28.06], [-1.15, 6.4, 26.04], [-1.07, 8.82, 26.49], [-12.08, 2.63, 26.51], [-3.55, 3.71, 25.76], [-8.1, 6.42, 47.05], [-3.41, 5.62, 46.33], [-1.17, 8.64, 46.28], [-5.58, 0.16, 46.85], [-2.59, 0.2, 44.72], [-7.08, 5.82, 44.77], [-4.81, 8.92, 44.69], [-4.74, 6.61, 44.49], [-5.91, 0.23, 42.7], [-1.49, 8.98, 42.56], [-3.67, 5.77, 42.55], [-8.01, 6.59, 42.52], [-4.8, 6.52, 40.62], [-4.83, 8.99, 40.53], [-7.01, 5.82, 40.52], [-2.49, 0.36, 40.43], [-8.12, 6.54, 38.56], [-3.7, 5.87, 38.47], [-1.44, 8.97, 38.46], [-5.8, 0.38, 38.36], [-2.55, 0.29, 36.5], [-7.02, 5.89, 36.41], [-4.76, 8.99, 36.4], [-4.68, 6.67, 36.3], [-5.86, 0.31, 34.44], [-1.45, 9.05, 34.34], [-3.63, 5.88, 34.34], [-8.0, 6.69, 34.24], [-4.74, 6.6, 32.38], [-4.77, 9.07, 32.28], [-6.95, 5.9, 32.28], [-6.87, 3.58, 32.18], [-8.02, 6.6, 30.3], [-3.67, 5.92, 30.25], [-1.36, 9.06, 30.25], [-5.76, 0.48, 30.14], [-2.48, 0.37, 28.28], [-7.04, 5.92, 28.06], [-4.7, 9.11, 28.18], [-4.68, 6.79, 28.14], [-5.59, 0.14, 26.06], [-5.82, 2.62, 25.98], [-3.3, 5.82, 26.59], [-8.03, 6.7, 25.88], [-12.55, 0.15, 47.05], [-7.85, 8.76, 46.33], [-5.61, 2.37, 46.28], [-10.03, 3.29, 46.85], [-7.03, 3.34, 44.72], [-11.52, 8.95, 44.77], [-9.25, 2.65, 44.69], [-9.18, 0.33, 44.49], [-10.35, 3.37, 42.7], [-5.93, 2.71, 42.56], [-8.11, 8.91, 42.55], [-12.45, 0.31, 42.52], [-9.24, 0.25, 40.62], [-9.27, 2.72, 40.53], [-11.45, 8.95, 40.52], [-6.93, 3.5, 40.43], [-12.56, 0.27, 38.56], [-8.15, 9.01, 38.47], [-5.88, 2.7, 38.46], [-10.25, 3.52, 38.36], [-6.99, 3.43, 36.5], [-11.46, 9.03, 36.41], [-9.2, 2.72, 36.4], [-9.12, 0.4, 36.3], [-10.31, 3.45, 34.44], [-5.9, 2.78, 34.34], [-8.07, 9.01, 34.34], [-12.44, 0.42, 34.24], [-9.18, 0.33, 32.38], [-9.21, 2.8, 32.28], [-11.39, 9.03, 32.28], [-11.31, 6.72, 32.18], [-12.48, 0.34, 30.31], [-8.09, 9.07, 30.25], [-5.81, 2.79, 30.2], [-10.19, 3.58, 30.1], [-6.87, 3.45, 28.17], [-11.39, 9.09, 28.14], [-9.1, 2.87, 28.12], [-9.05, 0.51, 28.09], [-10.01, 3.43, 26.0], [-10.38, 5.93, 26.17], [-7.66, 8.81, 26.61], [-12.26, 0.47, 25.85]], "relaxed_positions_A": [[-4.44, 1.65, 6.71], [-6.66, 8.34, 6.79], [-6.67, 3.54, 7.09], [-4.45, 5.63, 7.09], [-6.67, 3.69, 9.99], [-4.44, 1.02, 10.09], [-4.45, 5.77, 10.08], [-6.67, 7.8, 10.28], [-4.44, 5.76, 13.12], [-6.66, 3.11, 13.32], [-6.66, 7.82, 13.32], [-4.44, 0.46, 13.51], [-6.66, 7.86, 16.35], [-4.44, 5.21, 16.54], [-4.44, 0.51, 16.54], [-6.66, 2.56, 16.74], [-4.48, 0.54, 19.55], [-6.68, 7.26, 19.64], [-6.68, 2.56, 19.75], [-4.48, 4.55, 19.89], [-6.67, 2.65, 23.3], [-9.04, 0.04, 23.37], [-8.85, 4.73, 23.14], [-6.62, 6.61, 22.78], [-13.33, 1.65, 6.71], [-2.22, 8.34, 6.79], [-2.22, 3.54, 7.09], [-0.0, 5.63, 7.09], [-2.22, 3.69, 9.99], [-0.0, 1.02, 10.09], [-0.0, 5.77, 10.08], [-2.23, 7.8, 10.28], [0.0, 5.76, 13.12], [-2.22, 3.11, 13.32], [-2.22, 7.82, 13.32], [0.0, 0.46, 13.51], [-2.22, 7.86, 16.35], [0.0, 5.21, 16.54], [0.0, 0.51, 16.54], [-2.22, 2.56, 16.74], [-13.31, 0.51, 19.52], [-2.27, 7.28, 19.67], [-2.21, 2.58, 19.74], [-13.33, 4.69, 19.99], [-2.19, 2.57, 22.66], [-4.46, 9.31, 22.96], [-4.41, 4.73, 22.88], [-2.3, 6.72, 22.91], [-8.89, 1.65, 6.71], [-11.1, 8.34, 6.79], [-11.11, 3.54, 7.09], [-8.89, 5.63, 7.09], [-11.11, 3.69, 9.99], [-8.89, 1.02, 10.09], [-8.89, 5.77, 10.08], [-11.11, 7.8, 10.28], [-8.89, 5.76, 13.12], [-11.11, 3.11, 13.32], [-11.11, 7.82, 13.32], [-8.89, 0.46, 13.51], [-11.11, 7.86, 16.35], [-8.89, 5.21, 16.54], [-8.89, 0.51, 16.54], [-11.11, 2.56, 16.74], [-8.88, 0.54, 19.62], [-11.06, 7.3, 19.86], [-11.11, 2.61, 19.81], [-8.87, 4.6, 20.08], [-11.21, 2.73, 22.74], [-0.03, 9.35, 22.81], [-0.15, 4.7, 22.98], [-11.19, 6.63, 23.67], [-3.65, 3.29, 47.08], [-12.28, 2.5, 46.36], [-10.04, 5.52, 46.31], [-1.13, 6.44, 46.88], [-11.46, 6.48, 44.75], [-2.62, 2.69, 44.8], [-0.35, 5.79, 44.72], [-0.28, 3.48, 44.52], [-1.45, 6.51, 42.73], [-10.36, 5.85, 42.59], [-12.54, 2.65, 42.58], [-3.55, 3.46, 42.55], [-0.34, 3.39, 40.66], [-0.37, 5.86, 40.56], [-2.55, 2.69, 40.55], [-11.36, 6.64, 40.46], [-3.66, 3.41, 38.59], [-12.57, 2.75, 38.5], [-10.31, 5.84, 38.49], [-1.35, 6.66, 38.39], [-11.42, 6.57, 36.53], [-2.56, 2.77, 36.44], [-0.3, 5.87, 36.43], [-0.22, 3.55, 36.33], [-1.41, 6.59, 34.47], [-10.32, 5.92, 34.37], [-12.5, 2.75, 34.37], [-3.54, 3.57, 34.27], [-0.28, 3.48, 32.41], [-0.31, 5.94, 32.31], [-2.49, 2.77, 32.31], [-2.41, 0.45, 32.21], [-3.55, 3.44, 30.28], [-12.53, 2.8, 30.26], [-10.22, 5.92, 30.27], [-1.33, 6.75, 30.17], [-11.39, 6.63, 28.33], [-2.57, 2.85, 27.98], [-0.26, 5.94, 28.24], [-0.18, 3.61, 28.09], [-1.11, 6.37, 26.07], [-1.06, 8.8, 26.51], [-12.07, 2.64, 26.54], [-3.55, 3.72, 25.78], [-8.09, 6.43, 47.08], [-3.39, 5.63, 46.36], [-1.15, 8.65, 46.31], [-5.57, 0.16, 46.88], [-2.57, 0.21, 44.75], [-7.06, 5.83, 44.8], [-4.79, 8.93, 44.72], [-4.72, 6.61, 44.52], [-5.89, 0.24, 42.73], [-1.47, 8.99, 42.59], [-3.65, 5.78, 42.58], [-8.0, 6.6, 42.55], [-4.78, 6.53, 40.66], [-4.81, 9.0, 40.56], [-6.99, 5.82, 40.55], [-2.47, 0.37, 40.46], [-8.1, 6.55, 38.59], [-3.69, 5.88, 38.5], [-1.43, 8.98, 38.49], [-5.79, 0.39, 38.39], [-2.53, 0.3, 36.53], [-7.01, 5.9, 36.44], [-4.74, 9.0, 36.43], [-4.66, 6.68, 36.33], [-5.85, 0.32, 34.47], [-1.44, 9.06, 34.37], [-3.62, 5.89, 34.37], [-7.98, 6.7, 34.27], [-4.73, 6.61, 32.41], [-4.76, 9.08, 32.31], [-6.94, 5.91, 32.31], [-6.86, 3.59, 32.21], [-8.0, 6.59, 30.32], [-3.66, 5.91, 30.28], [-1.35, 9.07, 30.28], [-5.75, 0.49, 30.16], [-2.46, 0.37, 28.31], [-7.03, 5.93, 28.06], [-4.69, 9.11, 28.22], [-4.67, 6.79, 28.16], [-5.56, 0.13, 26.09], [-5.82, 2.62, 25.99], [-3.28, 5.84, 26.6], [-8.0, 6.72, 25.88], [-12.53, 0.15, 47.08], [-7.84, 8.77, 46.36], [-5.59, 2.38, 46.31], [-10.01, 3.3, 46.88], [-7.01, 3.34, 44.75], [-11.5, 8.96, 44.8], [-9.24, 2.65, 44.72], [-9.16, 0.34, 44.52], [-10.33, 3.38, 42.73], [-5.91, 2.72, 42.59], [-8.1, 8.92, 42.58], [-12.44, 0.32, 42.55], [-9.23, 0.26, 40.66], [-9.26, 2.73, 40.56], [-11.44, 8.96, 40.55], [-6.91, 3.51, 40.46], [-12.54, 0.28, 38.59], [-8.13, 9.02, 38.5], [-5.87, 2.71, 38.49], [-10.23, 3.53, 38.39], [-6.98, 3.44, 36.53], [-11.45, 9.04, 36.44], [-9.19, 2.73, 36.43], [-9.11, 0.41, 36.33], [-10.29, 3.46, 34.47], [-5.88, 2.79, 34.37], [-8.06, 9.02, 34.37], [-12.42, 0.43, 34.27], [-9.17, 0.34, 32.41], [-9.2, 2.81, 32.31], [-11.38, 9.04, 32.31], [-11.3, 6.72, 32.21], [-12.45, 0.33, 30.33], [-8.09, 9.07, 30.27], [-5.8, 2.81, 30.22], [-10.18, 3.6, 30.14], [-6.86, 3.46, 28.19], [-11.39, 9.1, 28.12], [-9.1, 2.9, 28.14], [-9.05, 0.54, 28.11], [-9.98, 3.43, 26.02], [-10.37, 5.95, 26.16], [-7.65, 8.82, 26.65], [-12.26, 0.48, 25.84]], "largest_force_eV_per_A": 0.042}, "run_times": ["structure search with the learned potential PET-MAD and D3 (204 atoms): 317 s on 16 vCPUs (Intel Xeon).", "r²SCAN+rVV10 potentials and edges of a bulk crystal in our DFT code, 2 runs (4 atoms): 5 s each on 16 vCPUs (AMD EPYC).", "HSE06 band edges of a bulk crystal in our DFT code, 2 runs (4 atoms): 8 to 10 s each on 16 vCPUs (AMD EPYC).", "r²SCAN+rVV10 relaxation of a slab in our DFT code, 3 runs (72 to 204 atoms): 113 to 776 s each on 16 vCPUs (AMD EPYC).", "r²SCAN+rVV10 single point of a slab in our DFT code, 3 runs (72 to 204 atoms): 34 to 235 s each on 16 vCPUs (AMD EPYC)."]}